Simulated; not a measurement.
{"material": "amorphous As₁₃Ge₁₀Se₅₃.₁Te₂₃.₉", "family": "chalcogenide glasses", "design": {"Ge": 10, "As": 13, "Sb": 0, "Si": 0, "Ga": 0, "chalcogens": {"Se": 69, "Te": 31}}, "nominal_atomic_percent": {"As": 13, "Ge": 10, "Se": 53.13, "Te": 23.87}, "method": "One small cell of this glass, which a learned potential quenched from the melt. r²SCAN-D3 in the DFT code relaxed the atoms without spin, in a cell whose volume the potential had set, and HSE06 was run on the result. A gap lies between a cell's highest filled and lowest empty levels at Γ. The gap without tail states leaves about four orbitals per hundred atoms out of each band. The formation energy is from the elements' crystals, with no correction. The quench is many orders of magnitude faster than any real melt's, and the glass has no hydrogen or pores, so a deposited film may be denser or lighter. This composition may crystallise or unmix when it is really melted. In tests r²SCAN-D3 lowered the potential's resting cells by 20 to 75 meV/atom, so the potential's structures are approximate.", "check_against_measurements": "None of these values has been checked against measurements.", "atoms_in_the_cell": {"As": 10, "Ge": 8, "Se": 42, "Te": 19}, "shows_crystalline_order": false, "formation_energy_ev_per_atom": -0.033, "r2scan_gap_ev": 0.047, "r2scan_gap_without_tail_states_ev": 1.515, "hse06_gap_ev": 0.12, "hse06_gap_without_tail_states_ev": 1.964, "relaxation": {"converged": true, "steps": 30, "energy_change_ev": -2.38, "largest_force_left_ev_per_angstrom": 0.053}, "structure_from_the_learned_potential": {"cubic_cell_side_angstrom": 13.72, "positions_angstrom": {"As": [[4.647, 9.987, 11.367], [9.129, 10.876, 2.868], [13.6, 9.825, 4.452], [1.676, 5.133, 10.488], [7.291, 9.201, 2.955], [11.303, 4.23, 11.163], [7.114, 13.665, 2.351], [5.263, 4.738, 10.428], [1.677, 10.797, 12.206], [5.572, 7.661, 5.645]], "Ge": [[12.716, 5.524, 8.169], [5.918, 2.855, 13.259], [8.516, 2.362, 11.555], [0.38, 6.808, 5.104], [9.597, 2.833, 4.076], [7.419, 4.767, 5.04], [12.154, 1.558, 3.034], [11.191, 11.456, 8.907]], "Se": [[13.635, 4.748, 6.124], [9.898, 7.349, 11.988], [10.678, 6.648, 7.885], [1.629, 12.663, 5.335], [4.825, 12.864, 2.577], [2.358, 6.389, 12.489], [0.436, 6.933, 9.414], [8.379, 8.598, 13.327], [7.143, 0.858, 12.778], [12.399, 7.806, 3.775], [4.147, 2.982, 11.663], [10.972, 0.022, 8.32], [5.737, 5.769, 3.786], [7.884, 2.172, 9.301], [12.893, 13.024, 2.889], [7.05, 5.422, 7.311], [10.631, 9.891, 7.219], [5.171, 3.059, 1.767], [8.036, 12.5, 4.265], [3.489, 5.319, 8.901], [9.945, 11.149, 10.904], [9.615, 5.2, 4.208], [12.994, 4.886, 12.833], [2.259, 6.13, 3.81], [13.535, 11.33, 9.259], [6.238, 0.098, 7.502], [11.39, 1.864, 5.264], [0.123, 3.144, 2.464], [8.705, 7.625, 1.745], [3.616, 10.258, 13.541], [4.256, 9.476, 4.534], [5.153, 8.712, 8.086], [7.423, 2.377, 4.902], [7.783, 8.591, 5.225], [2.53, 9.57, 10.29], [1.344, 1.295, 5.534], [2.35, 13.075, 11.625], [5.208, 12.061, 6.315], [0.751, 8.719, 6.447], [12.62, 3.427, 9.308], [10.809, 1.957, 11.873], [10.096, 1.983, 1.909]], "Te": [[2.9, 11.922, 7.42], [13.433, 0.186, 9.024], [7.816, 4.576, 12.721], [3.523, 1.049, 1.529], [11.938, 9.974, 0.755], [9.146, 4.422, 8.409], [4.47, 1.948, 7.853], [0.176, 2.611, 13.7], [12.101, 12.276, 12.959], [7.43, 8.506, 9.076], [12.277, 8.223, 12.399], [7.723, 11.215, 9.615], [11.623, 11.377, 5.382], [0.64, 13.109, 0.77], [7.994, 11.795, 0.687], [2.895, 8.337, 2.72], [4.838, 6.689, 12.228], [4.632, 12.581, 10.593], [3.707, 2.236, 5.243]]}}, "structure_relaxed_by_dft": {"cubic_cell_side_angstrom": 13.72, "positions_angstrom": {"As": [[4.881, 9.377, 11.166], [9.511, 10.967, 2.684], [13.408, 9.942, 4.45], [1.643, 5.194, 10.515], [7.423, 9.626, 2.752], [11.229, 4.194, 11.354], [7.462, 0.077, 2.241], [5.339, 4.888, 10.432], [2.036, 10.702, 12.759], [5.684, 7.871, 5.47]], "Ge": [[12.601, 5.631, 8.288], [5.683, 2.568, 13.126], [8.384, 2.213, 11.463], [0.2, 6.903, 5.061], [9.629, 3.166, 3.99], [7.421, 5.0, 5.163], [12.138, 1.656, 3.157], [11.356, 11.624, 9.098]], "Se": [[13.303, 4.899, 6.139], [9.192, 7.161, 11.745], [10.572, 6.71, 8.327], [1.803, 12.567, 5.829], [5.428, 12.756, 3.001], [2.344, 6.22, 12.648], [0.532, 7.0, 9.328], [7.928, 8.66, 12.951], [6.974, 0.602, 12.589], [12.323, 7.937, 3.636], [4.215, 2.964, 11.259], [12.024, 13.654, 8.069], [5.579, 5.946, 4.026], [7.778, 1.95, 9.224], [12.825, 13.097, 3.241], [7.149, 5.438, 7.497], [10.81, 9.892, 7.563], [4.401, 2.32, 1.346], [8.712, 12.767, 4.067], [3.498, 5.548, 9.045], [9.583, 11.936, 10.652], [9.577, 5.518, 4.307], [12.955, 4.771, 12.964], [2.076, 6.073, 3.896], [13.501, 10.986, 9.944], [6.162, 0.338, 6.362], [11.254, 2.049, 5.317], [0.311, 2.947, 2.483], [8.312, 7.791, 1.453], [3.997, 10.445, 0.275], [4.108, 9.363, 4.375], [5.191, 8.717, 8.86], [7.376, 2.694, 4.566], [7.887, 8.744, 4.93], [2.554, 9.408, 10.792], [1.038, 1.007, 6.187], [2.528, 12.953, 11.715], [5.356, 11.776, 6.754], [0.609, 8.837, 6.379], [12.446, 3.493, 9.361], [10.723, 1.908, 11.928], [10.277, 2.351, 1.845]], "Te": [[3.169, 11.97, 8.077], [0.437, 13.446, 9.612], [7.64, 4.288, 12.932], [4.096, 13.421, 0.955], [11.912, 9.538, 13.708], [9.182, 4.203, 8.414], [4.595, 1.979, 7.415], [0.122, 2.469, 0.014], [11.928, 12.274, 13.193], [7.672, 9.184, 8.685], [11.593, 8.208, 11.34], [7.684, 11.977, 8.808], [11.328, 11.266, 5.488], [0.395, 12.795, 1.059], [8.392, 12.047, 0.533], [2.891, 8.09, 2.556], [4.805, 6.68, 12.423], [4.836, 12.588, 10.558], [2.923, 2.476, 5.309]]}}, "run_times": ["a learned potential's quench at 0.5 K/ps in LAMMPS, 4 melts to a run, 4 runs (399 to 401 atoms): 5,979 to 6,722 s each on 4 vCPUs (AMD EPYC).", "a learned potential's quench of 6 small cells in LAMMPS (79 atoms): 229 s on 4 vCPUs (AMD EPYC).", "r²SCAN-D3 relaxation, 6 runs (79 to 82 atoms): 330 to 1,426 s each on 16 vCPUs (AMD EPYC, Intel Xeon).", "r²SCAN-D3 single point, 6 runs (79 to 82 atoms): 12 to 28 s each on 16 vCPUs (AMD EPYC, Intel Xeon).", "HSE06 single point, 6 runs (79 to 82 atoms): 35 to 111 s each on 16 vCPUs (AMD EPYC, Intel Xeon)."]}